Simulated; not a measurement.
{"reaction": "WO2Cl2 + AlH(CH3)2 → WH(O)2Cl + Al(CH3)2Cl", "what": "Exchange of ligands in the gas: Cl on W changes places with H on the Al of AlH(CH3)2.", "about": "One reaction of two uncharged molecules in the gas. The first is a precursor for atomic layer or chemical vapour deposition, a fragment of one or the product of its earlier exchanges, and the other a co-reactant, etchant, by-product or radical that it may meet. Such reactions run where doses overlap, and are only analogues of those on a surface. The reaction was listed by rule, so the same pair may react faster in another way, and its molecules may never have been made. Each is taken as a monomer, though some, such as BH3 and many of Al's, dimerise. Formulas show which atoms are joined, and no multiple bonds.", "method": {"program": "PySCF 2.15.1, in Gaussian basis sets with density fitting. Elements beyond Kr have scalar-relativistic core potentials, and lighter ones no relativity.", "search": "The learned potential OrbMol-v2 searched each molecule's shapes, conformers and spins. It sought the path from random guesses with the bonds half made, and by drawing the free molecules together, and followed each saddle down on both sides. Isomers of one complex are taken to interconvert freely.", "structures": "The lowest few forms of each molecule and the lowest path's saddles were relaxed in ωB97X-D3(BJ), in def2-TZVP with def2-SVP on C and H. So were that path's intermediates, and the reactants' complex and the deepest one where the potential binds them by over 34 kJ/mol, in one whole spin. That functional also gave the harmonic vibrations (by finite differences), the dipoles, the Mayer bond orders and the Hirshfeld charges, whose free atoms are spherical, spin-restricted Hartree–Fock ones.", "energies": "Single points on those structures in def2-TZVPD, with no counterpoise correction. ωB97M-V is the main method, and each molecule has the spin that is lowest in it. Open shells are unrestricted, and so is a singlet saddle, pair's complex or molecule with a partly filled d shell, where ωB97X-D3(BJ) finds that lower. Those states were tested for stability only in that functional, from which the others start. The d⁰ molecules of Cr, Ru and Os were tested too, unless a doubt says otherwise, but are taken as open shells only where all four functionals prefer that by 8 kJ/mol or more, since exact exchange favours it. Other singlet molecules are restricted and untested. r²SCAN has no exact exchange, and usually puts barriers too low. Spin–orbit coupling is left out, but for the levels of free O, OH and halogen atoms, which are from separate first-order PBE0 runs in our DFT code.", "CCSD(T)": "On restricted Hartree–Fock orbitals with a frozen core, in def2-TZVPP, plus MP2's change on going to def2-QZVPP. It isn't extrapolated to a complete basis. Transition metals' outer s and p shells, and the d shells of Ga to Br and In to I, are correlated in these valence bases with no counterpoise correction, which overbinds their saddles and complexes (by up to 26 kJ/mol, or 39%, in a few tests in MP2).", "thermal_terms": "Ideal gases at 1 bar, of rigid rotors with unscaled harmonic vibrations, each in one conformer. The entropy of modes under about 100 cm⁻¹ is damped by Grimme's formula. All the methods share these terms.", "rates": "Transition-state theory from the free reactants over each saddle, with Eckart's tunnelling. That is in series with their meeting, as hard spheres 5 Å across, and with the products' parting, by detailed balance with such a meeting (or for a single product, with its falling apart at kT/h). They're forward rates, in the limit of high pressure, with any complex in a steady state. An error of 10 kJ/mol changes one eightfold at 300 °C. The shared entropies' error can be tenfold too, and isn't in the spread."}, "known_errors": ["Against measurements on small molecules, ωB97M-V missed three of our five marks. Its reaction enthalpies are off by 7 kJ/mol on average (8%) in 27 cases with no transition metal, which passed, and by 20 (24%) in 14 with one, which missed. Its 16 rates of abstraction are off threefold on average, which passed. Its 12 other rates are off twentyfold, and their changes between like cases by 106%, which missed. The worst are its only two of transition metals: Ti(NMe2)4 with NH3 is ten million times too slow, for no known reason, and Fe(CO)4 with H2, which changes spin, 20,000 times too fast. Its 20 activation energies are off by 7 kJ/mol (42%), which missed. In that order CCSD(T), which lacks that Ti case, is off by 6%, 16%, elevenfold, eightfold and 21%. Four more cases have no calculated rate. Nearly all the rates are of silanes and germanes, and none is of Mo, W, Ru, Rh or Ir, nor of an exchange between centres, a silylation, an addition to an oxo or a transfer of O.", "In 47 random cases with a rate, most of them small, a separate search from other random starts gave one over ten times higher in 1 (2%), by 300,000 times, and over ten times lower in 2.", "DFT refines only the potential's lowest saddle for a stage, unless that fails. "], "molecules": {"WO2Cl2": {"spin": "singlet", "reacting_bonds": ["W–Cl 2.25 Å, order 1.09"], "charges_e": ["W +0.78"], "dipole_D": 1.84, "symmetry_number": 2}, "AlH(CH3)2": {"spin": "singlet", "reacting_bonds": ["Al–H 1.59 Å, order 0.94"], "charges_e": ["Al +0.55"], "dipole_D": 0.75, "symmetry_number": 2}, "WH(O)2Cl": {"spin": "singlet", "reacting_bonds": ["W–H 1.72 Å, order 0.97"], "charges_e": ["W +0.77"], "dipole_D": 2.14, "symmetry_number": 1}, "Al(CH3)2Cl": {"spin": "singlet", "reacting_bonds": ["Al–Cl 2.11 Å, order 1.14"], "charges_e": ["Al +0.58"], "dipole_D": 2.18, "symmetry_number": 2}}, "reaction_enthalpy_at_298_K_kJ_mol": {"ωB97M-V": -50.0, "PW6B95-D3(BJ)": -42.3, "PBE0-D3(BJ)": -42.0, "r²SCAN-D4": -37.9, "CCSD(T)": -46.1, "range": "12.1 kJ/mol, 28% of their mean size", "signs": "agree"}, "of_which_zero_point_kJ_mol": 3.5, "reaction_entropy_at_298_K_J_mol_K": 9.1, "ωB97M-V_reaction_free_energy_at_1_bar_kJ_mol": {"100 °C": -53.5, "200 °C": -54.3, "300 °C": -55.2, "400 °C": -56.0}, "paths": [{"whole_spin": "singlet", "tries": 64, "path": "The lowest found. A lower one may exist.", "stages": [{"no_barrier": "On the potential the free reactants can fall together into an intermediate with both the old and the new bonds with no barrier. ωB97X-D3(BJ) single points at 21 places on that approach, from +2 to -140 kJ/mol over those molecules in their lowest spins, show none over 4 kJ/mol, though one between two of them wouldn't show, and that functional and basis tend to bind more than ωB97M-V does."}, {"saddle_between": "an intermediate with both the old and the new bonds and the products' complex, by descents in DFT", "imaginary_mode_cm-1": "182i", "enthalpy_over_the_free_reactants_at_298_K_kJ_mol": {"ωB97M-V": -79.3, "PW6B95-D3(BJ)": -80.8, "PBE0-D3(BJ)": -78.0, "r²SCAN-D4": -71.2, "CCSD(T)": -76.9, "range": "9.6 kJ/mol, 12% of their mean size", "signs": "agree"}, "of_which_zero_point_kJ_mol": 9.6, "entropy_at_298_K_J_mol_K": -182.3, "parting": ["W–Cl 2.63 Å, order 0.41", "Al–H 2.19 Å, order 0.11"], "forming": ["W–H 1.73 Å, order 0.82", "Al–Cl 2.23 Å, order 0.76"], "charge_on_the_first_reactants_atoms_e": -0.14, "structure_Å": "W 0.00 0.00 0.00; Cl -0.77 1.18 1.81; Cl -1.57 -1.86 1.01; O 1.38 -0.96 0.25; O 0.43 1.22 -1.10; Al -0.29 -2.97 -0.44; C 1.11 -3.99 0.42; H 1.36 -3.59 1.42; H 2.04 -3.97 -0.18; H 0.81 -5.04 0.53; C -1.17 -3.42 -2.11; H -1.43 -4.50 -2.12; H -0.50 -3.25 -2.97; H -2.09 -2.85 -2.28; H -0.65 -0.98 -1.27"}], "lowest_complexes_found": [{"what": "the products' complex", "enthalpy_over_the_free_reactants_at_298_K_kJ_mol": {"ωB97M-V": -166.3, "PW6B95-D3(BJ)": -163.6, "PBE0-D3(BJ)": -161.1, "r²SCAN-D4": -158.5, "range": "7.8 kJ/mol, 5% of their mean size", "signs": "agree"}, "entropy_at_298_K_J_mol_K": -176.1, "parting": ["W–Cl 2.61 Å, order 0.48", "Al–H 3.74 Å, order 0.00"], "forming": ["W–H 1.70 Å, order 0.97", "Al–Cl 2.31 Å, order 0.60"], "other_bonds_between_the_two": ["O–Al 1.88 Å, order 0.61"], "charge_on_the_first_reactants_atoms_e": -0.05}, {"what": "the reactants' complex", "enthalpy_over_the_free_reactants_at_298_K_kJ_mol": {"ωB97M-V": -145.8, "PW6B95-D3(BJ)": -150.0, "PBE0-D3(BJ)": -150.9, "r²SCAN-D4": -150.2, "range": "5.1 kJ/mol, 3% of their mean size", "signs": "agree"}, "entropy_at_298_K_J_mol_K": -174.2, "parting": ["W–Cl 2.30 Å, order 1.09", "Al–H 1.87 Å, order 0.26"], "forming": ["W–H 1.80 Å, order 0.66", "Al–Cl 4.15 Å, order 0.00"], "other_bonds_between_the_two": ["W–Al 2.83 Å, order 0.19", "O–Al 1.82 Å, order 0.72"], "charge_on_the_first_reactants_atoms_e": -0.13}, {"what": "an intermediate with both the old and the new bonds", "enthalpy_over_the_free_reactants_at_298_K_kJ_mol": {"ωB97M-V": -105.2, "PW6B95-D3(BJ)": -109.1, "PBE0-D3(BJ)": -110.7, "r²SCAN-D4": -106.5, "range": "5.5 kJ/mol, 5% of their mean size", "signs": "agree"}, "entropy_at_298_K_J_mol_K": -171.4, "parting": ["W–Cl 2.51 Å, order 0.52", "Al–H 1.74 Å, order 0.39"], "forming": ["W–H 1.81 Å, order 0.51", "Al–Cl 2.27 Å, order 0.66"], "other_bonds_between_the_two": ["W–Al 3.09 Å, order 0.17"], "charge_on_the_first_reactants_atoms_e": -0.09}]}], "rates": {"°C": [100, 200, 300, 400], "log10_rate_constant_cm3_per_molecule_and_s": {"ωB97M-V": [-9.5, -9.4, -9.4, -9.7], "PW6B95-D3(BJ)": [-9.5, -9.4, -9.4, -9.6], "PBE0-D3(BJ)": [-9.5, -9.4, -9.5, -9.7], "r²SCAN-D4": [-9.5, -9.5, -9.6, -10.1], "CCSD(T)": [-9.5, -9.4, -9.5, -9.8], "range": [0.0, 0.1, 0.2, 0.5]}, "ωB97M-V_log10_chance_per_collision": [0.0, 0.0, 0.0, -0.3], "ωB97M-V_limited_at_300_°C_by": "the reactants' meeting, so this is only a ceiling, and the need to line up can make the real rate far lower", "ωB97M-V_tunnelling_factor_at_the_highest_saddle": [1.0, 1.0, 1.0, 1.0]}, "doubts": ["Some of these results are doubtful; see the notes after them."], "notes_on_the_results": {"doubts": ["Its highest saddle lies below the free reactants in electronic energy, where transition-state theory overstates the rate."]}, "run_times": ["search over shapes, conformers and spins, with the learned potential OrbMol-v2, 4 runs (5 to 10 atoms): 15 to 28 s each on 4 vCPUs (AMD EPYC, Intel Xeon).", "ωB97X-D3(BJ) relaxations and vibrations, and single points in four functionals, in PySCF, 2 runs (5 atoms): 89 to 180 s each on 8 vCPUs (AMD EPYC, Intel Xeon).", "ωB97X-D3(BJ) relaxations and vibrations, and single points in four functionals, in PySCF, 2 runs (10 atoms): 106 to 141 s each on 4 vCPUs (AMD EPYC).", "search for a reaction's path, with the learned potential OrbMol-v2 (15 atoms): 432 s on 16 vCPUs (AMD EPYC).", "ωB97X-D3(BJ) single points along a path, in PySCF (15 atoms): 488 s on 8 vCPUs (AMD EPYC).", "ωB97X-D3(BJ) saddle search and vibrations, and single points in four functionals, in PySCF (15 atoms): 4,599 s on 8 vCPUs (AMD EPYC).", "ωB97X-D3(BJ) relaxation of a complex, its vibrations, and single points in four functionals, in PySCF, 3 runs (15 atoms): 1,308 to 1,420 s each on 8 vCPUs (AMD EPYC, Intel Xeon).", "CCSD(T) in a triple-zeta basis, and MP2 in that and a quadruple-zeta one, in PySCF (15 atoms): 7,000 s on 32 vCPUs (AMD EPYC).", "CCSD(T) in a triple-zeta basis, and MP2 in that and a quadruple-zeta one, in PySCF, 3 runs (5 to 10 atoms): 80 to 248 s each on 8 vCPUs (AMD EPYC).", "CCSD(T) in a triple-zeta basis, and MP2 in that and a quadruple-zeta one, in PySCF (10 atoms): 158 s on 4 vCPUs (AMD EPYC)."]}